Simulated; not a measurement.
{"property": "local vibrational modes of a defect", "host": "3C-SiC", "formula": "SiC", "defect": "Al on a site of Si paired with C on a site of Si", "symbol": "Al_Si–C_Si", "charge": "-1", "space_group_of_the_host": "F-43m", "series": ["Local modes of C on a site of Si paired with another defect, in 3C-SiC", "Local modes of Al_Si–C_Si in 3C-SiC, by charge", "Local modes of Al_Si–C_Si(-1) across hosts"], "method": "Every value is calculated by DFT, and not measured, in the plane-wave PAW program VASP 6.6.1, and is in the meta-GGA r²SCAN unless it's under another method's name. The cell has 90 sites, on the lattice of r²SCAN in our DFT code, with one mean-value k-point, a cutoff of 500 eV and the PAW files Al, C_GW_new and Si. Its charge has a uniform background, and its forces no correction for that. Each run began with a rough one in PBEsol, from neutral atoms, whose mismatch in charge can set off a BRMIX warning there. The form and spin that it starts from were the lowest at this charge in HSE06, in a search of many sites, shapes and spins in our DFT code, on an earlier build, in which this charge is stable for some Fermi levels. That leaves out states whose carrier spreads into the host's bands. Such a search misses a lower form in about 4% of cases. r²SCAN relaxed that start, and moved the light atom (C#1) by ±0.02 Å along three axes. The other force constants began as the perfect supercell's in r²SCAN, with guessed springs for new bonds. Those that a local mode needs were then calculated, by further moves along it, until at least 95% of it lay along calculated moves. That analysis is by our own code. To compare methods, the screened hybrid HSE06 and the GGAs PBEsol and RPBE were each set to relax the defect in that cell, and to move it there along the highest of those modes, up to three (only the highest of a degenerate set), allowing for a small change in their shape. All keep that one lattice. Each method's own would change its values. There is no dispersion term, spin–orbit coupling, temperature or zero-point expansion of the lattice.", "lab_check": "For modes of heavier atoms, r²SCAN passed a check against 45 measured lines in semiconductors, with none in an oxide. It found no mode for one. Its harmonic values of the rest were 2.0% off on average and 9% at worst, and its changes between defects in one host were 8% off, with the right sign in 269 of the 270 that were over 3%. HSE06 was about 2% off, and PBEsol and RPBE 3 to 4% too low. Over both H and heavier atoms, 45 isotope shifts were 4.6% off. Most of the measured lines were read in abstracts, reviews and tables, and no mode in a gap of the host's bands was among them.", "known_error": "In 95 defects in oxides, nitrides and other crystals with wide gaps, a cell of about twice this size changed local modes by 0.5% on average and 2.6% at most, but for one that relaxed otherwise. A 2×2×2 k-mesh changed those of about 120 defects by 0.2% on average and 3% at most. Harder PAW files at 950 eV changed 115 defects' modes by 0.5% on average and 7% at most. Moving every atom changed three defects' by at most 0.2%. A mode near a band's edge can count as local in one cell and not in another, and one can be missed if it's weakly localised, above all in a gap, or if it lies mostly on a displaced neighbour. Under 1,000 cm⁻¹ HSE06's values, which come from its forces, are now and then rough. ", "definitions": "A local mode here lies outside the perfect crystal's phonon bands (over 1% above their top, or in a gap and 2.5% clear of them), and has at least 30% of its kinetic energy on the light atoms and their neighbours. The defect's other atoms may have modes of their own, which are given apart, and only where they were calculated and lie over 2% above the bands. The point group is that of the atoms within about 3 Å of the defect, to 0.05 Å. Modes that it makes degenerate are given as one, at their mean, since the cell's shape and its k-points can split them, and can lower the point group too. Wavenumbers are harmonic unless they're called anharmonic, and are for each element's commonest isotope. Whether a mode shows in infrared absorption or Raman scattering isn't calculated. A light atom's force constants and own wavenumbers are with every other atom held, along its three principal axes, and aren't lines of a spectrum. Its quartiles are those of the wavenumbers among which its kinetic energy along that axis is shared once all atoms move. Inside the host's bands these are rough, since they rest mostly on the perfect crystal's force constants, and are no sharp lines. A small v is a vacancy.", "structure_in_r²SCAN": {"shape": "One C lies on a 4-fold site of Si, with 4 C at 1.64 to 1.70 Å. One Al lies on a 4-fold site of Si, with 4 C at 1.97 to 2.01 Å. Those two atoms are 3.05 Å apart.", "point_group": "Cs", "atoms_Å": {"C#1": "0.000 0.000 0.000", "C#2": "0.982 -0.927 -0.927", "C#3": "0.949 0.979 0.979", "C#4": "-0.992 -0.982 0.964", "C#5": "-0.990 0.966 -0.985", "Al#6": "-0.028 -2.155 -2.156", "C#7": "-3.261 -1.104 3.235"}, "largest_force_left_eV/Å": 0.01}, "electrons_in_r²SCAN": {"net_spin_μB": 0, "least_gap_within_one_spin_at_the_k_point_eV": 2.61, "energies_of_other_net_spins_above_it_unrelaxed_eV": {"2 μB": 2.62}}, "top_of_the_host's_phonon_bands_in_r²SCAN": "965 cm⁻¹, from the force constants of a perfect cell of 216 sites. Those lack the long-range field of the longest longitudinal optical waves, which may lie higher, or in a gap. Without that field a gap among the optical bands can also close, and a mode in it then isn't listed.", "local_modes": [{"r²SCAN_wavenumber_cm⁻¹": 714, "degeneracy": 1, "lies": "in the gap between the host's phonon bands, from 644 to 743 cm⁻¹", "motion": "It's mostly a motion of other atoms, with under a tenth of its kinetic energy on C#1.", "shares_of_its_kinetic_energy": {"C#2": 0.29, "C#4": 0.15, "C#3": 0.11, "C#7": 0.07, "C#5": 0.04, "Al#6": 0.02}, "moves_for_a_longest_of_1": {"C#1": "0.02 0.06 0.04", "C#2": "-0.63 -0.57 -0.53", "C#3": "0.52 -0.07 -0.30", "C#4": "0.03 0.34 0.62", "C#5": "-0.10 0.29 0.17", "Al#6": "0.15 0.06 0.08", "C#7": "0.26 -0.02 -0.39"}, "changes_of_bonds_with_those_moves": {"C#1–C#2": 0.29, "C#1–C#4": 0.16, "C#1–C#5": 0.13}, "by_method_cm⁻¹": {"r²SCAN": 714, "HSE06": 717, "PBEsol": 701, "RPBE": 705}, "methods'_range_as_%_of_their_mean": 2.3}, {"r²SCAN_wavenumber_cm⁻¹": 694, "degeneracy": 1, "lies": "in the gap between the host's phonon bands, from 644 to 743 cm⁻¹", "motion": "It's mostly a motion of other atoms, with under a tenth of its kinetic energy on C#1.", "shares_of_its_kinetic_energy": {"C#3": 0.39, "C#4": 0.11, "C#5": 0.11, "C#1": 0.06}, "moves_for_a_longest_of_1": {"C#1": "0.04 -0.28 -0.27", "C#2": "-0.17 0.09 0.08", "C#3": "0.68 0.52 0.51", "C#4": "-0.28 -0.44 0.13", "C#5": "-0.29 0.11 -0.43", "C#7": "-0.02 0.12 0.06"}, "changes_of_bonds_with_those_moves": {"C#1–C#2": -0.53, "C#1–C#3": 1.29, "C#1–C#4": 0.5, "C#1–C#5": 0.51}, "isotopes_in_r²SCAN": [{"change": "¹³C in place of ¹²C at C#1", "wavenumber_cm⁻¹": 693, "shift_cm⁻¹": -1.7}, {"change": "¹³C in place of ¹²C at C#3", "wavenumber_cm⁻¹": 687, "shift_cm⁻¹": -7.6}], "by_method_cm⁻¹": {"r²SCAN": 694, "HSE06": 721, "PBEsol": 707, "RPBE": 705}, "methods'_range_as_%_of_their_mean": 3.8}, {"r²SCAN_wavenumber_cm⁻¹": 676, "degeneracy": 1, "lies": "in the gap between the host's phonon bands, from 644 to 743 cm⁻¹", "shares_of_its_kinetic_energy": {"C#4": 0.23, "C#5": 0.2, "C#3": 0.19, "C#1": 0.14}, "moves_for_a_longest_of_1": {"C#1": "-0.72 -0.21 -0.16", "C#2": "-0.19 -0.16 -0.12", "C#3": "0.48 0.56 0.55", "C#4": "0.44 0.64 -0.63", "C#5": "0.40 -0.62 0.58", "Al#6": "0.06 0.04 0.04", "C#7": "0.06 -0.15 -0.08"}, "changes_of_bonds_with_those_moves": {"C#1–C#2": 0.26, "C#1–C#3": 1.54, "C#1–C#4": -1.44, "C#1–C#5": -1.32}, "isotopes_in_r²SCAN": [{"change": "¹³C in place of ¹²C at C#1", "wavenumber_cm⁻¹": 672, "shift_cm⁻¹": -3.3}], "by_method_cm⁻¹": {"r²SCAN": 676, "HSE06": 709, "PBEsol": 694, "RPBE": 693}, "methods'_range_as_%_of_their_mean": 4.8}, {"r²SCAN_wavenumber_cm⁻¹": 663, "degeneracy": 1, "lies": "in the gap between the host's phonon bands, from 644 to 743 cm⁻¹", "motion": "It's mostly a motion of other atoms, with under a tenth of its kinetic energy on C#1.", "shares_of_its_kinetic_energy": {"C#5": 0.34, "C#4": 0.31, "C#1": 0.1}, "moves_for_a_longest_of_1": {"C#1": "0.02 -0.38 0.38", "C#2": "0.01 -0.07 0.06", "C#3": "0.00 -0.12 0.08", "C#4": "0.61 0.56 -0.48", "C#5": "-0.64 0.50 -0.59", "Al#6": "0.00 0.05 -0.04", "C#7": "0.04 -0.14 -0.04"}, "changes_of_bonds_with_those_moves": {"C#1–C#4": -1.38, "C#1–C#5": 1.45}, "isotopes_in_r²SCAN": [{"change": "¹³C in place of ¹²C at C#1", "wavenumber_cm⁻¹": 661, "shift_cm⁻¹": -2.1}]}], "light_atoms_in_r²SCAN": [{"atom": "C#1", "neighbours_Å": {"C#2": 1.638, "C#3": 1.678, "C#4": 1.696, "C#5": 1.698}, "principal_axes": [{"axis": "-0.49 0.62 0.62", "force_constant_eV/Å²": 22.6, "own_wavenumber_cm⁻¹": 716, "quartiles_cm⁻¹": [620, 690, 820]}, {"axis": "0.87 0.41 0.27", "force_constant_eV/Å²": 20.1, "own_wavenumber_cm⁻¹": 674, "quartiles_cm⁻¹": [610, 620, 790]}, {"axis": "0.08 -0.67 0.74", "force_constant_eV/Å²": 19.8, "own_wavenumber_cm⁻¹": 670, "quartiles_cm⁻¹": [620, 620, 790]}]}], "bonds_by_method_Å": {"mean from C#1 to C#2, C#3, C#4 and C#5": {"r²SCAN": 1.677, "HSE06": 1.665, "PBEsol": 1.656, "RPBE": 1.665}}, "host_crystal": {"primitive_cell_Å": ["2.1783 -2.1783 0.0000", "-2.1783 0.0000 -2.1783", "2.1783 2.1783 0.0000"], "supercell_matrices": {"90 sites": [[1, 2, 4], [-1, 3, 1], [-4, -3, -2]]}}, "run_times": ["r²SCAN relaxation, force constants and local modes, in VASP, in the small cell (90 atoms): 6,938 s on 16 vCPUs (AMD EPYC).", "HSE06 relaxation and displacements, in VASP, in the small cell (90 atoms): 1,748 s on 16 vCPUs (Intel Xeon).", "PBEsol relaxation and displacements, in VASP, in the small cell (90 atoms): 322 s on 16 vCPUs (Intel Xeon).", "RPBE relaxation and displacements, in VASP, in the small cell (90 atoms): 223 s on 16 vCPUs (AMD EPYC).", "r²SCAN single point at another spin, in VASP, in the small cell (90 atoms): 106 s on 16 vCPUs (Intel Xeon)."]}